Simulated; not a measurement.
{"formula": "Y3NbO7", "space_group": "P-1", "property": "elastic stiffness", "method": {"name": "r²SCAN, from the stresses under strains of about 1% with the atoms relaxed, at 0 K", "program": "dft", "known_error": "In our tests of r²SCAN on semiconductors and insulators without moments, the bulk modulus was typically 6% from the measured one (167 crystals), and the shear modulus 4%, mostly too high (57)."}, "notes": ["The constants are the independent ones, in Voigt's notation, with x along a and y in the plane of a and b.", "The first three moduli are a polycrystal's, as Hill's means of Reuss's and Voigt's bounds, and they give the sound speeds and the Debye temperature. The hydrostatic bulk modulus is a single crystal's, in the limit of zero pressure. The minimum conductivity is Cahill's estimate of what vibrations alone would carry in the same solid fully disordered, at high temperature, and isn't the crystal's.", "An elastically stable crystal can still have unstable vibrations.", "The remaining notes are on the crystal's structure and ground state.", "In a wide-gap oxide of Ti, V, Nb, Ta, Mo or W, the gap in r²SCAN is typically 0 to 15% below the measured edge of absorption, by our tests."], "values": {"bulk_modulus_GPa": 163, "shear_modulus_GPa": 85.3, "young_modulus_GPa": 218, "poisson_ratio": 0.28, "elastically_stable": true, "elastic_constants_GPa": {"C11": 295, "C12": 114, "C13": 118, "C22": 249, "C23": 96.1, "C33": 293, "C44": 81.4, "C55": 92.4, "C66": 90.8, "C14": 5.3, "C15": -4.3, "C16": 1.8, "C24": 5.0, "C25": -1.1, "C26": 21.6, "C34": 21.2, "C35": -17.0, "C36": 11.5, "C45": 11.6, "C46": -0.1, "C56": 4.2}, "density_g_per_cm3": 5.37, "hydrostatic_bulk_modulus_GPa": 160, "bulk_modulus_bounds_GPa": [160, 166], "shear_modulus_bounds_GPa": [83.7, 86.8], "universal_anisotropy_index": 0.22, "bulk_over_shear_modulus": 1.91, "young_moduli_along_x_y_z_GPa": [220, 191, 225], "linear_compressibilities_along_x_y_z_per_TPa": [1.6, 2.59, 2.06], "longitudinal_sound_speed_km_per_s": 7.18, "transverse_sound_speed_km_per_s": 3.99, "mean_sound_speed_km_per_s": 4.44, "debye_temperature_K": 558, "minimum_lattice_thermal_conductivity_W_per_m_K": 1.5}, "measured": ["Measured on Y3NbO7 (Fm-3m): Young's modulus 236 GPa."], "structure": {"cell": {"a": 6.328, "b": 6.446, "c": 7.542, "alpha": 73.21, "beta": 89.73, "gamma": 82.41}, "sites": [["Y", "2i", 0.2639, 0.4577, 0.3912], ["Y", "2i", 0.2634, 0.4631, 0.8838], ["Y", "2i", 0.4546, 0.993, 0.2499], ["Nb", "1a", 0, 0, 0], ["Nb", "1b", 0, 0, 0.5], ["O", "2i", 0.0745, 0.6672, 0.6053], ["O", "2i", 0.0785, 0.6774, 0.0528], ["O", "2i", 0.0877, 0.9574, 0.2617], ["O", "2i", 0.2904, 0.0683, 0.5174], ["O", "2i", 0.2914, 0.0711, 0.9494], ["O", "2i", 0.4427, 0.3476, 0.1649], ["O", "2i", 0.4602, 0.3608, 0.6594]], "relaxed_in": "r²SCAN", "starting_structure": "a guess, made by putting other elements into another crystal's structure, and relaxing or resizing it with learned potentials"}, "ground_state": {"method": "r²SCAN", "program": "dft", "energy_above_hull_meV_per_atom": 7, "magnetic_order": "none"}, "run_times": {"this_property": ["r²SCAN relaxation in a fixed cell for the elastic constants, 13 runs (22 atoms, 72 k-points): from 12 s (1 step) to 26 s (5 steps) on 16 vCPUs (AMD EPYC), summing to 4.8 min."]}}